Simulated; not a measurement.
{"reaction": "Zn(C2H5)2 + SiH4 → Zn(C2H5)(SiH3) + C2H6", "what": "Silylation in the gas: the SiH3 of SiH4 takes the place of C2H5 on Zn, and that leaves with its H.", "about": "One reaction of two uncharged molecules in the gas. The first is a precursor for atomic layer or chemical vapour deposition, a fragment of one or the product of its earlier exchanges, and the other a co-reactant, etchant, by-product or radical that it may meet. Such reactions run where doses overlap, and are only analogues of those on a surface. The reaction was listed by rule, so the same pair may react faster in another way, and its molecules may never have been made. Each is taken as a monomer, though some, such as BH3 and many of Al's, dimerise. Formulas show which atoms are joined, and no multiple bonds.", "method": {"program": "PySCF 2.15.1, in Gaussian basis sets with density fitting. Elements beyond Kr have scalar-relativistic core potentials, and lighter ones no relativity.", "search": "The learned potential OrbMol-v2 searched each molecule's shapes, conformers and spins. It sought the path from random guesses with the bonds half made, and by drawing the free molecules together, and followed each saddle down on both sides. Isomers of one complex are taken to interconvert freely.", "structures": "The lowest few forms of each molecule and the lowest path's saddles were relaxed in ωB97X-D3(BJ), in def2-TZVP with def2-SVP on C and H. So were that path's intermediates, and the reactants' complex and the deepest one where the potential binds them by over 34 kJ/mol, in one whole spin. That functional also gave the harmonic vibrations (by finite differences), the dipoles, the Mayer bond orders and the Hirshfeld charges, whose free atoms are spherical, spin-restricted Hartree–Fock ones.", "energies": "Single points on those structures in def2-TZVPD, with no counterpoise correction. ωB97M-V is the main method, and each molecule has the spin that is lowest in it. Open shells are unrestricted, and so is a singlet saddle, pair's complex or molecule with a partly filled d shell, where ωB97X-D3(BJ) finds that lower. Those states were tested for stability only in that functional, from which the others start. The d⁰ molecules of Cr, Ru and Os were tested too, unless a doubt says otherwise, but are taken as open shells only where all four functionals prefer that by 8 kJ/mol or more, since exact exchange favours it. Other singlet molecules are restricted and untested. r²SCAN has no exact exchange, and usually puts barriers too low. Spin–orbit coupling is left out, but for the levels of free O, OH and halogen atoms, which are from separate first-order PBE0 runs in our DFT code.", "CCSD(T)": "On restricted Hartree–Fock orbitals with a frozen core, in def2-TZVPP, plus MP2's change on going to def2-QZVPP. It isn't extrapolated to a complete basis. Transition metals' outer s and p shells, and the d shells of Ga to Br and In to I, are correlated in these valence bases with no counterpoise correction, which overbinds their saddles and complexes (by up to 26 kJ/mol, or 39%, in a few tests in MP2).", "thermal_terms": "Ideal gases at 1 bar, of rigid rotors with unscaled harmonic vibrations, each in one conformer. The entropy of modes under about 100 cm⁻¹ is damped by Grimme's formula. All the methods share these terms.", "rates": "Transition-state theory from the free reactants over each saddle, with Eckart's tunnelling. That is in series with their meeting, as hard spheres 5 Å across, and with the products' parting, by detailed balance with such a meeting (or for a single product, with its falling apart at kT/h). They're forward rates, in the limit of high pressure, with any complex in a steady state. An error of 10 kJ/mol changes one eightfold at 300 °C. The shared entropies' error can be tenfold too, and isn't in the spread."}, "known_errors": ["Against measurements on small molecules, ωB97M-V missed three of our five marks. Its reaction enthalpies are off by 7 kJ/mol on average (8%) in 27 cases with no transition metal, which passed, and by 20 (24%) in 14 with one, which missed. Its 16 rates of abstraction are off threefold on average, which passed. Its 12 other rates are off twentyfold, and their changes between like cases by 106%, which missed. The worst are its only two of transition metals: Ti(NMe2)4 with NH3 is ten million times too slow, for no known reason, and Fe(CO)4 with H2, which changes spin, 20,000 times too fast. Its 20 activation energies are off by 7 kJ/mol (42%), which missed. In that order CCSD(T), which lacks that Ti case, is off by 6%, 16%, elevenfold, eightfold and 21%. Four more cases have no calculated rate. Nearly all the rates are of silanes and germanes, and none is of Mo, W, Ru, Rh or Ir, nor of an exchange between centres, a silylation, an addition to an oxo or a transfer of O.", "In 47 random cases with a rate, most of them small, a separate search from other random starts gave one over ten times higher in 1 (2%), by 300,000 times, and over ten times lower in 2.", "DFT refines only the potential's lowest saddle for a stage, unless that fails. "], "molecules": {"Zn(C2H5)2": {"spin": "singlet", "reacting_bonds": ["Zn–C 1.96 Å, order 0.97"], "charges_e": ["Zn +0.48"], "dipole_D": 0.13, "symmetry_number": 2}, "SiH4": {"spin": "singlet", "reacting_bonds": ["H–Si 1.48 Å, order 0.96"], "dipole_D": 0.0, "symmetry_number": 12}, "Zn(C2H5)(SiH3)": {"spin": "singlet", "reacting_bonds": ["Zn–Si 2.36 Å, order 0.93"], "charges_e": ["Zn +0.41"], "dipole_D": 1.03, "symmetry_number": 1}, "C2H6": {"spin": "singlet", "reacting_bonds": ["H–C 1.10 Å, order 0.98"], "dipole_D": 0.0, "symmetry_number": 6}}, "reaction_enthalpy_at_298_K_kJ_mol": {"ωB97M-V": -47.9, "PW6B95-D3(BJ)": -53.8, "PBE0-D3(BJ)": -55.9, "r²SCAN-D4": -50.8, "CCSD(T)": -39.6, "range": "16.3 kJ/mol, 33% of their mean size", "signs": "agree"}, "of_which_zero_point_kJ_mol": 8.7, "reaction_entropy_at_298_K_J_mol_K": 12.4, "ωB97M-V_reaction_free_energy_at_1_bar_kJ_mol": {"100 °C": -52.5, "200 °C": -53.7, "300 °C": -54.9, "400 °C": -56.0}, "paths": [{"whole_spin": "singlet", "tries": 160, "path": "The lowest found. A lower one may exist.", "stages": [{"saddle_between": "the reactants' complex and the products' complex, by descents on the potential, whose saddle is like this one", "imaginary_mode_cm-1": "1449i", "enthalpy_over_the_free_reactants_at_298_K_kJ_mol": {"ωB97M-V": 172.5, "PW6B95-D3(BJ)": 162.8, "PBE0-D3(BJ)": 145.6, "r²SCAN-D4": 139.7, "CCSD(T)": 167.9, "range": "32.8 kJ/mol, 21% of their mean size", "signs": "agree"}, "of_which_zero_point_kJ_mol": -2.0, "entropy_at_298_K_J_mol_K": -125.6, "parting": ["Zn–C 2.15 Å, order 0.61", "H–Si 1.91 Å, order 0.36"], "forming": ["Zn–Si 2.61 Å, order 0.47", "H–C 1.59 Å, order 0.24"], "other_bonds_between_the_two": ["Zn–H 1.61 Å, order 0.31"], "charge_on_the_first_reactants_atoms_e": 0.1, "structure_Å": "Zn 0.00 0.00 0.00; C -1.60 -1.03 -0.42; H -2.00 -0.65 -1.37; H -1.29 -2.07 -0.63; C -2.68 -1.01 0.67; H -2.31 -1.42 1.63; H -3.03 0.01 0.88; H -3.57 -1.61 0.39; C 2.03 0.26 -0.65; H 2.61 1.20 -0.54; H 1.87 0.14 -1.73; C 2.81 -0.91 -0.05; H 3.85 -0.96 -0.40; H 2.85 -0.85 1.06; H 2.34 -1.88 -0.30; Si 0.26 1.58 2.06; H 1.20 0.94 0.52; H -0.85 2.55 1.87; H 1.46 2.36 2.48; H -0.09 0.69 3.20"}]}], "rates": {"°C": [100, 200, 300, 400], "log10_rate_constant_cm3_per_molecule_and_s": {"ωB97M-V": [-36.4, -31.6, -28.3, -25.9], "PW6B95-D3(BJ)": [-35.1, -30.5, -27.4, -25.2], "PBE0-D3(BJ)": [-32.7, -28.6, -25.8, -23.8], "r²SCAN-D4": [-31.8, -27.9, -25.3, -23.4], "CCSD(T)": [-35.8, -31.1, -27.9, -25.6], "range": [4.6, 3.7, 3.0, 2.5]}, "ωB97M-V_log10_chance_per_collision": [-27.1, -22.2, -19.0, -16.7], "ωB97M-V_limited_at_300_°C_by": "a saddle", "ωB97M-V_tunnelling_factor_at_the_highest_saddle": [6.2, 2.6, 1.9, 1.6]}, "run_times": ["search over shapes, conformers and spins, with the learned potential OrbMol-v2, 4 runs (5 to 15 atoms): 12 to 30 s each on 4 vCPUs (AMD EPYC, Intel Xeon).", "ωB97X-D3(BJ) relaxations and vibrations, and single points in four functionals, in PySCF, 2 runs (12 to 15 atoms): 197 to 303 s each on 8 vCPUs (AMD EPYC).", "ωB97X-D3(BJ) relaxations and vibrations, and single points in four functionals, in PySCF, 2 runs (5 to 8 atoms): 24 to 34 s each on 4 vCPUs (AMD EPYC).", "search for a reaction's path, with the learned potential OrbMol-v2, 2 runs (20 atoms): 534 to 658 s each on 16 vCPUs (AMD EPYC).", "ωB97X-D3(BJ) saddle search and vibrations, and single points in four functionals, in PySCF (20 atoms): 1,051 s on 8 vCPUs (AMD EPYC).", "CCSD(T) in a triple-zeta basis, and MP2 in that and a quadruple-zeta one, in PySCF (20 atoms): 3,946 s on 32 vCPUs (AMD EPYC).", "CCSD(T) in a triple-zeta basis, and MP2 in that and a quadruple-zeta one, in PySCF, 2 runs (12 to 15 atoms): 635 to 1,568 s each on 16 vCPUs (AMD EPYC).", "CCSD(T) in a triple-zeta basis, and MP2 in that and a quadruple-zeta one, in PySCF, 2 runs (5 to 8 atoms): 32 to 38 s each on 4 vCPUs (AMD EPYC, Intel Xeon)."]}